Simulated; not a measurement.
{"series": "Adsorption of compounds of Ga on bare bixbyite In₂O₃(111)", "what_changes": "the ligands", "about": "These values are gathered from the members' own records, and the series may have further members that aren't given here. A pair of members is compared in the methods that have both. The methods disagree on it if two put it in opposite orders, each by more than any stated margin, and it's otherwise too close to tell if one is within that margin. Signs are counted likewise. A percentage is null where the mean size is within the margin. Agreement between methods doesn't show that they're right.", "quantities": [{"quantity": "adsorption energy, in eV", "methods_and_checks": ["Plane-wave PAW DFT, with one adsorbate in a periodic slab's cell. A learned potential proposed the poses, r²SCAN+rVV10 relaxed the best, and the other functionals took its lowest structure, which they relaxed again on metals and left as it was elsewhere, so another form may be lower in them. Each value is for the lowest structure found in which the adsorbate stays whole, counted from the clean slab and the free adsorbate, and is negative for binding. A member that reacted in every start, or in effect in its lowest structure, is missing. Reactions weren't searched for and no barrier was calculated, so a member with no remark on a lower product may be only metastable too. Members can also differ in their cell, as each one's coverage shows, and unlike surfaces in their slab's thickness and in how fully they're ended."], "members": [{"member": "GaCl3", "note": "0.6 per nm²; Ga bonded to the surface's O at 1.85 Å; counted from the monomer, though its vapour can be largely dimers; its class is unchecked against measurements", "r²SCAN+rVV10": -2.87, "rev-vdW-DF2": -2.38, "RPBE-D3": -2.22, "HSE06-D3": -2.98, "ωB97M-V": -2.93}, {"member": "GaMe3", "note": "0.6 per nm²; Ga bonded to the surface's O at 2.02 Å; the search also met a lower product of a reaction, at -2.08 eV in r²SCAN+rVV10; that product may have a partly filled band, so its energy may depend more than usual on the coverage; its class is unchecked against measurements; its own record has a doubt", "r²SCAN+rVV10": -1.63, "rev-vdW-DF2": -1.19, "RPBE-D3": -0.98, "HSE06-D3": -1.65, "ωB97M-V": -1.62}, {"member": "GaEt3", "note": "0.6 per nm²; Ga bonded to the surface's O at 2.01 Å; its class is unchecked against measurements", "r²SCAN+rVV10": -1.88, "rev-vdW-DF2": -1.37, "RPBE-D3": -1.19, "HSE06-D3": -1.93, "ωB97M-V": -1.89}, {"member": "Ga(NMe2)3", "note": "0.6 per nm²; Ga bonded to the surface's O at 1.89 Å; counted from the monomer, though its vapour can be largely dimers; its class is unchecked against measurements; its own record has a doubt", "r²SCAN+rVV10": -3.56, "rev-vdW-DF2": -2.95, "RPBE-D3": -2.75, "HSE06-D3": -3.63}], "agreement": {"margin": 0.05, "all methods": {"on_each_member's_sign": {"agree": 4, "disagree": 0}, "on_each_pair's_order": {"agree": 6, "disagree": 0}}, "rev-vdW-DF2 against r²SCAN+rVV10": {"on_each_member's_sign": {"agree": 4, "disagree": 0}, "on_each_pair's_order": {"agree": 6, "disagree": 0}, "mean_difference": 0.512, "mean_absolute_difference_as_percent_of_the_mean_size": 20.6, "mean_absolute_difference_in_changes_between_members_as_percent_of_their_mean_size": 7.8}, "RPBE-D3 against r²SCAN+rVV10": {"on_each_member's_sign": {"agree": 4, "disagree": 0}, "on_each_pair's_order": {"agree": 6, "disagree": 0}, "mean_difference": 0.7, "mean_absolute_difference_as_percent_of_the_mean_size": 28.2, "mean_absolute_difference_in_changes_between_members_as_percent_of_their_mean_size": 7.7}, "HSE06-D3 against r²SCAN+rVV10": {"on_each_member's_sign": {"agree": 4, "disagree": 0}, "on_each_pair's_order": {"agree": 6, "disagree": 0}, "mean_difference": -0.0625, "mean_absolute_difference_as_percent_of_the_mean_size": 2.5, "mean_absolute_difference_in_changes_between_members_as_percent_of_their_mean_size": 4.3}, "ωB97M-V against r²SCAN+rVV10": {"on_each_member's_sign": {"agree": 3, "disagree": 0}, "on_each_pair's_order": {"agree": 3, "disagree": 0}, "mean_difference": -0.02, "mean_absolute_difference_as_percent_of_the_mean_size": 1.3, "mean_absolute_difference_in_changes_between_members_as_percent_of_their_mean_size": 5.6}}}]}